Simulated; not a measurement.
{"subject": "Diffusion of O in place of N, with one N vacancy, along the Σ5 (210)[001] symmetric tilt boundary of TiN (rock salt)", "series": ["Vacancies, alone or with a guest, diffusing along the Σ5 (210)[001] symmetric tilt boundary of TiN (rock salt), in which the moving element changes", "Diffusion of O in place of N, with one N vacancy, along grain boundaries of TiN (rock salt), in which the boundary changes"], "method": "Plane-wave PAW r²SCAN, at a cutoff of 540 eV, with no spin–orbit coupling, zero-point energy, tunnelling or entropy. The periodic cell has 208 sites and one defect, 8.5 Å from its images. Its size is fixed, as are the atoms at its second boundary, 13.3 Å away. The perfect crystal's cell has 128 sites, and meshes that are about as dense. A learned potential proposed the defect's forms and the hops between them, some of several atoms at once, within about 4.5 Å of the boundary. An optimiser of ours then relaxed on r²SCAN's forces the forms that might be lowest, and the forms and saddles of the lowest routes, aiming at 0.03 eV/Å, on 5 k-points and with a Gaussian smearing of 0.25 eV. Those runs had no spin. Hops in which atoms pass from site to site in a ring round the cell were left out. Each relaxed hop was traced from end to end, in steps that move no atom by more than about 1 Å, so a short one may have no points but its ends and its top. No frequencies were calculated. Each energy is a single point on 28 k-points, with a search for lower electronic states, extrapolated from a smearing of 0.15 eV. There the program solves a few k-points and interpolates to the rest, and the search's trials take a coarser mesh. The other methods are such single points on r²SCAN's deciding structures, on 28 k-points, scaled to their own volume of TiN: PBEsol (510 eV, lengths × 0.9931) and RPBE (510 eV, lengths × 1.01). Lengths, charges and moments are r²SCAN's. A route is a chain of hops that carries O on without end, at least partly along the named direction, and its migration barrier is its highest point over that defect's lowest form. A guest and its vacancy or extra atom travel together, within about half the cell's width, so routes on which they part are left out. Of the host's atoms only N was sent from site to site, so forms and routes with antisites weren't sought, though any that turned up count. They could raise or lower the barrier. Each migration barrier counts from the lowest state in its own cell, so where the boundary binds the mover it can have a higher one than the crystal and still carry more.", "known_errors": "In random cases without a gap, a second search, twice as hard and on another potential, changed the easiest direction's value by 0.03 eV on average (2% of the mean value), and by over 0.1 eV in 4 of 32, and the other direction's by 0.02 eV on average (1% of the mean value), and by over 0.1 eV in 3 of 32. In tests, mostly of metals' grain boundaries, a new search in a cell of about twice the area changed the easiest direction's value by 0.15 eV on average (8% of the mean value), and by over 0.1 eV in 7 of 12, and the other direction's by 0.13 eV on average (6% of the mean value), and by over 0.1 eV in 3 of 11. One ordered boundary or interface at 0 K isn't a real one, which is more disordered and has many routes.", "lab_check": "Too few measurements could be compared to pass or fail our migration barriers in conducting compounds. The mean error of r²SCAN was 1.56 eV for 3 loosely measured activation energies of guests in films of TiN (205% of their size, with all of ours too high). Such measurements disagree widely, and a film may have open gaps between its grains.", "clean_boundary": {"method": "r²SCAN", "crystal": "rock salt", "sigma": 5, "disorientation_deg": 36.87, "energy_J_m2": 1.81, "excess_volume_A": 0.96, "work_of_separation_J_m2": 2.73, "roomiest_hole_radius_A": 2.38, "roomiest_hole_radius_in_the_bulk_A": 1.83, "repeat_in_coincidence_cells": 1, "found_by": "A search of 659 trials on interatomic potentials, ranked by the learned PET-MAD, varied the grains' slide, the boundary's number of atoms and its repeat, at the crystal's composition. r²SCAN relaxed the lowest candidates, and this is the lowest of those that ended soundly, or the simplest that ties with it."}, "in_the_perfect_crystal": [{"defect": "O in place of N, with one N vacancy", "searched": {"PET-MAD": {"starts": 20, "forms": 9, "paths": 31}, "r²SCAN": {"forms": 6, "paths": 2}}, "forms": [{"form": "A", "O": {"neighbours_A": {"Ti": [2.2, 2.21, 2.21, 2.21, 2.21, 2.21]}, "next_atom_beyond_those_A": 2.98, "Voronoi_volume_A3": 10.6, "from_the_nearest_N_site_A": 0.0}, "emptiest_N_site_before_it_was_emptied": {"neighbours_A": {"Ti": [2.12, 2.12, 2.12, 2.12, 2.12, 2.12]}, "next_atom_beyond_those_A": 2.99, "Voronoi_volume_A3": 9.5}, "nearest_atom_to_that_site_now_A": 2.19, "O_to_that_A": 5.18, "over_the_lowest_form_eV": {"r²SCAN": 0.0}}, {"form": "B", "O": {"neighbours_A": {"Ti": [2.2, 2.2, 2.2, 2.2, 2.21, 2.21]}, "next_atom_beyond_those_A": 2.97, "Voronoi_volume_A3": 10.6, "from_the_nearest_N_site_A": 0.0}, "emptiest_N_site_before_it_was_emptied": {"neighbours_A": {"Ti": [2.12, 2.12, 2.12, 2.12, 2.12, 2.12]}, "next_atom_beyond_those_A": 2.99, "Voronoi_volume_A3": 9.5}, "nearest_atom_to_that_site_now_A": 2.18, "O_to_that_A": 5.99, "over_the_lowest_form_eV": {"r²SCAN": 0.02}}, {"form": "C", "O": {"neighbours_A": {"Ti": [2.18, 2.18, 2.2, 2.2, 2.21, 2.21]}, "next_atom_beyond_those_A": 2.97, "Voronoi_volume_A3": 10.5, "from_the_nearest_N_site_A": 0.0}, "emptiest_N_site_before_it_was_emptied": {"neighbours_A": {"Ti": [2.12, 2.12, 2.12, 2.12, 2.12, 2.12]}, "next_atom_beyond_those_A": 2.99, "Voronoi_volume_A3": 9.5}, "nearest_atom_to_that_site_now_A": 2.18, "O_to_that_A": 2.99, "over_the_lowest_form_eV": {"r²SCAN": 0.1}}, {"form": "D", "O": {"neighbours_A": {"Ti": [1.84, 1.84, 2.06, 2.06], "N": [2.32, 2.32]}, "next_atom_beyond_those_A": 3.03, "Voronoi_volume_A3": 10.5, "from_the_nearest_N_site_A": 1.59, "Bader_charge_e": -1.33}, "emptiest_N_site_before_it_was_emptied": {"neighbours_A": {"Ti": [2.12, 2.12, 2.12, 2.12, 2.12, 2.12]}, "next_atom_beyond_those_A": 2.99, "Voronoi_volume_A3": 9.5}, "nearest_atom_to_that_site_now_A": 1.6, "O_to_that_A": 1.6, "over_the_lowest_form_eV": {"r²SCAN": 2.69}}], "main_hops": [{"hop": 1, "between_forms": ["D", "C"], "atoms_that_move_A": [["O", 1.59]], "O_at_the_top": {"neighbours_A": {"Ti": [1.84, 1.84, 2.05, 2.29], "N": [2.39, 2.39]}, "next_atom_beyond_those_A": 2.9, "Voronoi_volume_A3": 10.8, "Bader_charge_e": -1.34}, "top_over_its_two_ends_eV": {"r²SCAN": [0.06, 2.65]}, "top_over_the_lowest_form_eV": {"r²SCAN": 2.75}}, {"hop": 2, "between_forms": ["C", "C"], "atoms_that_move_A": [["N", 2.95]], "N_at_the_top": {"neighbours_A": {"Ti": [1.82, 1.85, 1.99, 2.17]}, "next_atom_beyond_those_A": 2.38, "Voronoi_volume_A3": 10.5, "Bader_charge_e": -1.62}, "top_over_its_two_ends_eV": {"r²SCAN": [3.31, 3.31]}, "top_over_the_lowest_form_eV": {"r²SCAN": 3.41}}], "lowest_route_in_any_direction": {"hops_in_a_repeat": 5, "repeat_A": 3.0, "highest_hop": 2, "migration_barrier_eV": {"r²SCAN": 3.41, "PBEsol": 3.36, "RPBE": 3.01}}}], "at_the_boundary": [{"defect": "O in place of N, with one N vacancy", "searched": {"PET-MAD": {"starts": 100, "forms": 151, "paths": 964}, "r²SCAN": {"forms": 27, "paths": 18, "further_tops_looked_at": 31}}, "forms": [{"form": "A", "O": {"height_A": 0.99, "neighbours_A": {"Ti": [2.04, 2.1, 2.19, 2.21, 2.22]}, "next_atom_beyond_those_A": 2.87, "Voronoi_volume_A3": 12.6, "from_the_nearest_N_site_A": 0.01}, "emptiest_N_site_before_it_was_emptied": {"height_A": 4.73, "neighbours_A": {"Ti": [2.12, 2.12, 2.12, 2.12, 2.12, 2.14]}, "next_atom_beyond_those_A": 2.97, "Voronoi_volume_A3": 9.6}, "nearest_atom_to_that_site_now_A": 2.19, "O_to_that_A": 5.11, "over_the_lowest_form_eV": {"r²SCAN": 0.0}}, {"form": "B", "O": {"height_A": 0.97, "neighbours_A": {"Ti": [2.01, 2.12, 2.16, 2.16, 2.22]}, "next_atom_beyond_those_A": 2.88, "Voronoi_volume_A3": 12.5, "from_the_nearest_N_site_A": 0.04, "Bader_charge_e": -1.45}, "emptiest_N_site_before_it_was_emptied": {"height_A": 0.98, "neighbours_A": {"Ti": [2.0, 2.07, 2.1, 2.12, 2.12]}, "next_atom_beyond_those_A": 2.89, "Voronoi_volume_A3": 11.7}, "nearest_atom_to_that_site_now_A": 2.01, "O_to_that_A": 2.86, "over_the_lowest_form_eV": {"r²SCAN": 0.44}}, {"form": "C", "O": {"height_A": 1.01, "neighbours_A": {"Ti": [2.03, 2.1, 2.16, 2.21, 2.21]}, "next_atom_beyond_those_A": 2.87, "Voronoi_volume_A3": 12.4, "from_the_nearest_N_site_A": 0.04, "Bader_charge_e": -1.44, "moment_muB": 0.01}, "emptiest_N_site_before_it_was_emptied": {"height_A": 1.88, "neighbours_A": {"Ti": [1.94, 2.01, 2.12, 2.12, 2.17]}, "next_atom_beyond_those_A": 2.93, "Voronoi_volume_A3": 12.5}, "nearest_atom_to_that_site_now_A": 2.04, "O_to_that_A": 3.43, "over_the_lowest_form_eV": {"r²SCAN": 0.57}}, {"form": "D", "O": {"height_A": 1.95, "neighbours_A": {"Ti": [1.99, 2.11, 2.14, 2.21, 2.21]}, "next_atom_beyond_those_A": 2.93, "Voronoi_volume_A3": 13.0, "from_the_nearest_N_site_A": 0.07, "Bader_charge_e": -1.42}, "emptiest_N_site_before_it_was_emptied": {"height_A": 0.98, "neighbours_A": {"Ti": [2.0, 2.07, 2.1, 2.12, 2.12]}, "next_atom_beyond_those_A": 2.89, "Voronoi_volume_A3": 11.7}, "nearest_atom_to_that_site_now_A": 2.02, "O_to_that_A": 4.63, "over_the_lowest_form_eV": {"r²SCAN": 0.58}}, {"form": "E", "O": {"height_A": 1.96, "neighbours_A": {"Ti": [1.98, 2.08, 2.12, 2.2, 2.2]}, "next_atom_beyond_those_A": 2.92, "Voronoi_volume_A3": 13.7, "from_the_nearest_N_site_A": 0.08, "Bader_charge_e": -1.43}, "emptiest_N_site_before_it_was_emptied": {"height_A": 0.98, "neighbours_A": {"Ti": [2.0, 2.07, 2.1, 2.12, 2.12]}, "next_atom_beyond_those_A": 2.89, "Voronoi_volume_A3": 11.7}, "nearest_atom_to_that_site_now_A": 2.02, "O_to_that_A": 3.09, "over_the_lowest_form_eV": {"r²SCAN": 0.62}}, {"form": "F", "O": {"height_A": 0.03, "neighbours_A": {"Ti": [1.85, 1.92]}, "next_atom_beyond_those_A": 2.89, "Voronoi_volume_A3": 15.4, "from_the_nearest_N_site_A": 1.86, "Bader_charge_e": -1.27}, "emptiest_N_site_before_it_was_emptied": {"height_A": 0.98, "neighbours_A": {"Ti": [2.0, 2.07, 2.1, 2.12, 2.12]}, "next_atom_beyond_those_A": 2.89, "Voronoi_volume_A3": 11.7}, "nearest_atom_to_that_site_now_A": 1.96, "O_to_that_A": 2.25, "over_the_lowest_form_eV": {"r²SCAN": 1.52}}, {"form": "G", "O": {"height_A": 0.0, "neighbours_A": {"Ti": [1.91, 1.91]}, "next_atom_beyond_those_A": 2.79, "Voronoi_volume_A3": 15.5, "from_the_nearest_N_site_A": 1.9, "Bader_charge_e": -1.31}, "emptiest_N_site_before_it_was_emptied": {"height_A": 0.98, "neighbours_A": {"Ti": [2.0, 2.07, 2.1, 2.12, 2.12]}, "next_atom_beyond_those_A": 2.89, "Voronoi_volume_A3": 11.7}, "nearest_atom_to_that_site_now_A": 1.91, "O_to_that_A": 1.91, "over_the_lowest_form_eV": {"r²SCAN": 1.54}}, {"form": "H", "O": {"height_A": 1.02, "neighbours_A": {"Ti": [2.05, 2.06, 2.15, 2.16, 2.22], "N": [2.52]}, "next_atom_beyond_those_A": 2.86, "Voronoi_volume_A3": 12.3, "from_the_nearest_N_site_A": 0.19, "Bader_charge_e": -1.4}, "emptiest_N_site_before_it_was_emptied": {"height_A": 0.98, "neighbours_A": {"Ti": [2.0, 2.07, 2.1, 2.12, 2.12]}, "next_atom_beyond_those_A": 2.89, "Voronoi_volume_A3": 11.7}, "nearest_atom_to_that_site_now_A": 1.89, "O_to_that_A": 2.95, "host_atoms_well_off_their_sites": 1, "over_the_lowest_form_eV": {"r²SCAN": 2.12}}], "main_hops": [{"hop": 1, "between_forms": ["B", "G"], "atoms_that_move_A": [["O", 1.86]], "O_at_the_top": {"height_A": 0.45, "neighbours_A": {"Ti": [1.89, 1.92]}, "next_atom_beyond_those_A": 2.39, "Voronoi_volume_A3": 15.1, "Bader_charge_e": -1.35}, "top_over_its_two_ends_eV": {"r²SCAN": [1.25, 0.15]}, "top_over_the_lowest_form_eV": {"r²SCAN": 1.69}}, {"hop": 2, "between_forms": ["C", "F"], "atoms_that_move_A": [["O", 2.3]], "O_at_the_top": {"height_A": 0.37, "neighbours_A": {"Ti": [1.86, 1.88]}, "next_atom_beyond_those_A": 2.23, "Voronoi_volume_A3": 15.4, "Bader_charge_e": -1.33}, "top_over_its_two_ends_eV": {"r²SCAN": [1.45, 0.5]}, "top_over_the_lowest_form_eV": {"r²SCAN": 2.01}}, {"hop": 3, "between_forms": ["H", "B"], "atoms_that_move_A": [["N", 1.91]], "N_at_the_top": {"height_A": 0.72, "neighbours_A": {"Ti": [1.86, 1.93]}, "next_atom_beyond_those_A": 2.71, "Voronoi_volume_A3": 15.1, "Bader_charge_e": -1.6}, "top_over_its_two_ends_eV": {"r²SCAN": [0.3, 1.97]}, "top_over_the_lowest_form_eV": {"r²SCAN": 2.42}}, {"hop": 4, "between_forms": ["D", "one that isn't listed"], "atoms_that_move_A": [["N", 3.1]], "N_at_the_top": {"height_A": 0.74, "neighbours_A": {"Ti": [2.0, 2.12, 2.12]}, "next_atom_beyond_those_A": 2.44, "Voronoi_volume_A3": 15.2, "Bader_charge_e": -1.67, "moment_muB": 0.01}, "top_over_the_lowest_form_eV": {"r²SCAN": 2.87}}, {"hop": 5, "between_forms": ["D", "E"], "atoms_that_move_A": [["N", 2.81]], "N_at_the_top": {"height_A": 0.26, "neighbours_A": {"Ti": [1.88, 1.9]}, "next_atom_beyond_those_A": 2.61, "Voronoi_volume_A3": 15.2, "Bader_charge_e": -1.62}, "top_over_its_two_ends_eV": {"r²SCAN": [2.31, 2.27]}, "top_over_the_lowest_form_eV": {"r²SCAN": 2.89}}], "lowest_route_along_[001]": {"hops_in_a_repeat": 12, "repeat_A": {"[001]": 4.23, "[1-20]": 0.0}, "highest_hop": 3, "migration_barrier_eV": {"r²SCAN": 2.42, "PBEsol": 2.4, "RPBE": 2.33}}, "lowest_route_along_[1-20]": {"hops_in_a_repeat": 19, "repeat_A": {"[001]": 2.12, "[1-20]": 4.73}, "highest_hop": 5, "migration_barrier_eV": {"r²SCAN": 2.89, "PBEsol": 2.91, "RPBE": 2.88}}}], "result": {"in the perfect crystal": {"migration_barrier_eV": {"r²SCAN": 3.41, "PBEsol": 3.36, "RPBE": 3.01}}, "along [001]": {"migration_barrier_eV": {"r²SCAN": 2.42, "PBEsol": 2.4, "RPBE": 2.33}}, "along [1-20]": {"migration_barrier_eV": {"r²SCAN": 2.89, "PBEsol": 2.91, "RPBE": 2.88}}, "segregation_energy_eV_negative_if_bound": {"r²SCAN": -0.31, "PBEsol": -0.37, "RPBE": -0.3}, "easiest_top_over_the_lowest_state_in_the_perfect_crystal_eV": {"r²SCAN": 2.11, "PBEsol": 2.03, "RPBE": 2.03}, "easiest_direction_less_the_perfect_crystal_eV": {"r²SCAN": -0.99, "PBEsol": -0.96, "RPBE": -0.68}, "agreement": "The methods agree on the sign. In r²SCAN, PBEsol and RPBE the migration barrier is lower along the boundary. They span 0.31 eV, or 31% of the largest.", "with_the_segregation_energy_counted": {"about": "That difference plus the segregation energy is the change in the activation energy of the flux that this defect carries, while it's dilute and in equilibrium with the perfect crystal. A strongly bound one soon fills its sites, and then gains less. Another defect may carry more.", "easiest_direction_less_the_perfect_crystal_eV": {"r²SCAN": -1.3, "PBEsol": -1.33, "RPBE": -0.98}, "agreement": "The methods agree on the sign. In r²SCAN, PBEsol and RPBE that flux has a lower activation energy along the boundary. They span 0.35 eV, or 26% of the largest."}, "log10_rates": {"about": "The common logarithm of (kT/h) exp(−E/kT), per second, with that migration barrier as E. The prefactor is assumed, and entropies and correlation are left out, so it may be off by a few powers of ten. It's for a defect that is already there.", "at_100_C": {"easiest direction": {"r²SCAN": -19.8, "PBEsol": -19.5, "RPBE": -18.6, "spread": 1.2}, "perfect crystal": {"r²SCAN": -33.2, "PBEsol": -32.5, "RPBE": -27.8, "spread": 5.4}}, "at_400_C": {"easiest direction": {"r²SCAN": -5.0, "PBEsol": -4.8, "RPBE": -4.3, "spread": 0.7}, "perfect crystal": {"r²SCAN": -12.4, "PBEsol": -12.0, "RPBE": -9.4, "spread": 3.0}}}}, "structures": {"of": "O in place of N, with one N vacancy, at the boundary, relaxed in r²SCAN", "cell_A": [[8.4644, 0.0, 0.0], [0.0, 9.4634, 0.0], [0.0, 0.0, 26.5286]], "boundary_at_z_A": 13.26, "symbols": "Ti Ti Ti Ti Ti Ti Ti Ti N N N N N N N N N N N N N N N N Ti Ti Ti Ti Ti Ti Ti Ti Ti Ti Ti Ti Ti Ti Ti Ti Ti Ti Ti Ti Ti Ti Ti Ti Ti Ti Ti Ti Ti Ti Ti Ti Ti Ti Ti Ti Ti Ti Ti Ti Ti Ti Ti Ti Ti Ti Ti Ti Ti Ti Ti Ti Ti Ti Ti Ti Ti Ti Ti Ti Ti Ti Ti Ti Ti Ti Ti Ti Ti Ti Ti Ti Ti Ti Ti Ti Ti Ti Ti Ti Ti Ti Ti Ti Ti Ti Ti Ti Ti Ti Ti Ti Ti Ti Ti Ti N N N N N N N N N N N N N N N N N N N N N N N N N N N N N N N N N N N N N N N N N N N N N N N N N N N N N N N N N N N N N N N N N N N N N N N N N N N N N N N N N N N N N N O", "lowest_form_A": [[2.12, 4.11, 1.01], [0.0, 4.11, 25.52], [6.35, 4.11, 1.01], [4.23, 4.11, 25.52], [4.23, 8.84, 1.01], [2.12, 8.84, 25.52], [8.46, 8.84, 1.01], [6.35, 8.84, 25.52], [0.0, 4.19, 0.98], [2.12, 2.37, 1.88], [0.0, 2.37, 24.65], [2.12, 4.19, 25.55], [4.23, 4.19, 0.98], [6.35, 2.37, 1.88], [4.23, 2.37, 24.65], [6.35, 4.19, 25.55], [2.12, 8.93, 0.98], [4.23, 7.1, 1.88], [2.12, 7.1, 24.65], [4.23, 8.93, 25.55], [6.35, 8.93, 0.98], [8.46, 7.1, 1.88], [6.35, 7.1, 24.65], [8.46, 8.93, 25.55], [-0.0, 2.42, 2.04], [2.11, 0.56, 2.77], [2.12, 3.35, 3.82], [-0.01, 1.38, 4.75], [0.01, 4.24, 5.68], [2.12, 2.35, 6.56], [0.02, 0.52, 7.6], [-0.08, 3.33, 8.52], [2.11, 1.32, 9.47], [2.12, 4.22, 10.57], [0.04, 2.34, 11.19], [2.21, 0.62, 12.26], [-0.0, 0.62, 14.31], [2.11, 2.31, 15.31], [0.0, 4.17, 16.04], [-0.0, 1.4, 17.09], [2.12, 3.34, 18.02], [2.11, 0.48, 18.93], [-0.0, 2.37, 19.9], [2.12, 4.25, 20.87], [2.12, 1.39, 21.78], [0.0, 3.34, 22.71], [-0.0, 0.56, 23.76], [2.12, 2.42, 24.48], [4.23, 2.42, 2.04], [6.35, 0.56, 2.76], [6.35, 3.35, 3.82], [4.24, 1.39, 4.75], [4.22, 4.24, 5.68], [6.34, 2.36, 6.62], [4.21, 0.51, 7.59], [4.32, 3.34, 8.52], [6.36, 1.37, 9.45], [6.34, 4.18, 10.51], [4.2, 2.34, 11.19], [6.24, 0.63, 12.25], [4.23, 0.62, 14.3], [6.35, 2.31, 15.31], [4.23, 4.17, 16.04], [4.23, 1.39, 17.09], [6.34, 3.34, 18.02], [6.35, 0.48, 18.93], [4.23, 2.37, 19.9], [6.35, 4.25, 20.87], [6.35, 1.39, 21.78], [4.23, 3.34, 22.71], [4.23, 0.56, 23.76], [6.35, 2.42, 24.48], [2.12, 7.15, 2.04], [4.23, 5.3, 2.77], [4.24, 8.08, 3.81], [2.11, 6.11, 4.74], [2.11, 8.98, 5.67], [4.24, 7.09, 6.63], [2.11, 5.27, 7.57], [2.12, 8.06, 8.52], [4.21, 6.09, 9.44], [4.24, 8.91, 10.46], [2.11, 7.06, 11.22], [4.23, 5.36, 12.25], [2.11, 5.36, 14.28], [4.23, 7.04, 15.31], [2.12, 8.9, 16.04], [2.11, 6.12, 17.09], [4.23, 8.08, 18.01], [4.23, 5.22, 18.93], [2.11, 7.1, 19.9], [4.23, 8.98, 20.87], [4.23, 6.12, 21.78], [2.12, 8.07, 22.71], [2.12, 5.3, 23.76], [4.23, 7.15, 24.48], [6.35, 7.15, 2.04], [8.46, 5.3, 2.76], [8.46, 8.07, 3.81], [6.35, 6.11, 4.74], [6.35, 8.97, 5.66], [8.46, 7.1, 6.65], [6.35, 5.23, 7.59], [6.34, 8.08, 8.52], [8.49, 6.08, 9.45], [8.45, 8.88, 10.39], [6.35, 7.05, 11.2], [8.46, 5.37, 12.25], [6.34, 5.35, 14.28], [8.46, 7.04, 15.31], [6.34, 8.9, 16.04], [6.35, 6.12, 17.09], [8.46, 8.08, 18.0], [8.46, 5.22, 18.93], [6.35, 7.1, 19.9], [8.46, 8.98, 20.87], [8.46, 6.12, 21.78], [6.35, 8.07, 22.71], [6.35, 5.3, 23.76], [8.46, 7.15, 24.48], [-0.0, 0.48, 2.81], [-0.0, 3.33, 3.79], [2.12, 1.42, 4.72], [2.12, 4.26, 5.72], [0.0, 2.37, 6.63], [2.12, 0.48, 7.55], [2.12, 6.14, 9.48], [0.0, 1.4, 9.47], [-0.0, 4.25, 10.46], [2.11, 2.36, 11.38], [2.1, 0.54, 14.24], [-0.0, 2.35, 15.15], [2.11, 4.26, 16.07], [2.12, 1.41, 17.05], [-0.0, 3.31, 18.0], [-0.0, 0.47, 18.99], [2.12, 2.37, 19.9], [-0.0, 4.26, 20.81], [-0.0, 1.42, 21.8], [2.12, 3.33, 22.74], [2.12, 0.47, 23.72], [4.23, 0.48, 2.81], [4.23, 3.33, 3.78], [6.35, 1.42, 4.72], [6.35, 4.26, 5.72], [4.23, 2.37, 6.63], [6.35, 0.47, 7.54], [6.35, 3.31, 8.52], [4.23, 1.41, 9.46], [4.23, 4.26, 10.45], [6.35, 2.36, 11.38], [4.23, 0.54, 12.28], [6.36, 0.54, 14.23], [4.23, 2.36, 15.16], [6.35, 4.26, 16.08], [6.35, 1.41, 17.05], [4.23, 3.31, 18.0], [4.23, 0.47, 18.99], [6.35, 2.37, 19.9], [4.23, 4.26, 20.81], [4.23, 1.43, 21.8], [6.35, 3.33, 22.74], [6.35, 0.47, 23.72], [2.12, 5.2, 2.81], [2.12, 8.05, 3.79], [4.23, 6.16, 4.73], [4.23, 8.99, 5.72], [2.12, 7.09, 6.62], [4.23, 5.19, 7.55], [4.23, 8.04, 8.52], [2.11, 9.0, 10.46], [4.24, 7.09, 11.36], [2.12, 5.29, 12.29], [4.23, 5.27, 14.25], [2.12, 7.09, 15.16], [4.23, 8.99, 16.08], [4.23, 6.14, 17.05], [2.12, 8.04, 18.0], [2.11, 5.2, 18.99], [4.23, 7.1, 19.9], [2.12, 8.99, 20.81], [2.12, 6.16, 21.8], [4.23, 8.06, 22.74], [4.23, 5.2, 23.72], [6.35, 5.2, 2.8], [6.35, 8.06, 3.79], [8.46, 6.15, 4.73], [8.46, 8.99, 5.72], [6.34, 7.1, 6.62], [8.47, 5.19, 7.55], [8.46, 8.03, 8.53], [6.35, 6.14, 9.47], [6.35, 8.99, 10.47], [8.46, 7.11, 11.37], [6.35, 5.29, 12.29], [8.46, 5.26, 14.25], [6.34, 7.09, 15.15], [8.46, 9.0, 16.07], [8.46, 6.14, 17.05], [6.35, 8.04, 18.0], [6.35, 5.2, 18.99], [8.46, 7.1, 19.9], [6.35, 8.99, 20.81], [6.35, 6.16, 21.8], [8.46, 8.06, 22.74], [8.46, 5.2, 23.72], [-0.0, 0.54, 12.27]], "top_of_the_easiest_route_A": [[2.12, 4.11, 1.01], [0.0, 4.11, 25.52], [6.35, 4.11, 1.01], [4.23, 4.11, 25.52], [4.23, 8.84, 1.01], [2.12, 8.84, 25.52], [8.46, 8.84, 1.01], [6.35, 8.84, 25.52], [0.0, 4.19, 0.98], [2.12, 2.37, 1.88], [0.0, 2.37, 24.65], [2.12, 4.19, 25.55], [4.23, 4.19, 0.98], [6.35, 2.37, 1.88], [4.23, 2.37, 24.65], [6.35, 4.19, 25.55], [2.12, 8.93, 0.98], [4.23, 7.1, 1.88], [2.12, 7.1, 24.65], [4.23, 8.93, 25.55], [6.35, 8.93, 0.98], [8.46, 7.1, 1.88], [6.35, 7.1, 24.65], [8.46, 8.93, 25.55], [0.0, 2.42, 2.05], [2.12, 0.56, 2.77], [2.12, 3.34, 3.82], [0.0, 1.38, 4.75], [0.0, 4.23, 5.67], [2.12, 2.35, 6.64], [0.0, 0.47, 7.61], [0.0, 3.31, 8.56], [2.1, 1.37, 9.46], [2.12, 4.14, 10.51], [0.03, 2.32, 11.34], [2.17, 0.63, 12.26], [-0.09, 0.75, 14.24], [2.15, 2.36, 15.2], [0.0, 4.26, 16.03], [0.01, 1.4, 17.14], [2.09, 3.34, 17.97], [2.12, 0.51, 18.91], [-0.01, 2.38, 19.89], [2.12, 4.26, 20.85], [2.11, 1.39, 21.79], [-0.0, 3.35, 22.7], [-0.0, 0.57, 23.76], [2.12, 2.42, 24.48], [4.23, 2.42, 2.05], [6.35, 0.56, 2.77], [6.35, 3.34, 3.82], [4.23, 1.38, 4.75], [4.23, 4.24, 5.67], [6.35, 2.35, 6.64], [4.24, 0.47, 7.6], [4.24, 3.32, 8.53], [6.38, 1.37, 9.46], [6.35, 4.13, 10.52], [4.23, 2.29, 11.24], [6.26, 0.57, 12.23], [4.34, 0.62, 14.3], [6.24, 2.36, 15.34], [4.23, 4.21, 16.04], [4.18, 1.39, 17.08], [6.36, 3.35, 18.0], [6.33, 0.51, 18.93], [4.23, 2.38, 19.89], [6.34, 4.26, 20.85], [6.35, 1.39, 21.78], [4.23, 3.35, 22.7], [4.23, 0.57, 23.75], [6.35, 2.42, 24.48], [2.12, 7.15, 2.05], [4.23, 5.3, 2.78], [4.23, 8.07, 3.82], [2.12, 6.11, 4.75], [2.12, 8.97, 5.67], [4.23, 7.08, 6.63], [2.11, 5.2, 7.61], [2.13, 8.06, 8.53], [4.24, 6.1, 9.45], [4.22, 8.89, 10.5], [2.12, 7.02, 11.22], [4.23, 5.34, 12.26], [2.1, 5.37, 14.28], [4.22, 7.07, 15.3], [2.08, 8.91, 16.09], [2.11, 6.12, 17.08], [4.23, 8.1, 17.98], [4.22, 5.24, 18.93], [2.11, 7.12, 19.89], [4.23, 8.98, 20.86], [4.23, 6.12, 21.79], [2.11, 8.08, 22.71], [2.11, 5.3, 23.75], [4.23, 7.16, 24.48], [6.35, 7.15, 2.05], [8.46, 5.29, 2.77], [8.47, 8.07, 3.82], [6.35, 6.11, 4.75], [6.35, 8.97, 5.67], [8.47, 7.1, 6.65], [6.36, 5.19, 7.61], [6.34, 8.06, 8.52], [8.46, 6.09, 9.45], [8.47, 8.85, 10.43], [6.35, 7.02, 11.22], [8.47, 5.34, 12.26], [6.36, 5.39, 14.27], [8.47, 7.1, 15.29], [6.37, 8.95, 16.06], [6.35, 6.12, 17.07], [8.46, 8.1, 17.98], [8.46, 5.21, 18.91], [6.35, 7.11, 19.89], [8.46, 8.99, 20.85], [8.46, 6.12, 21.79], [6.35, 8.08, 22.7], [6.35, 5.3, 23.75], [8.46, 7.15, 24.48], [0.0, 0.47, 2.81], [0.0, 3.32, 3.79], [2.12, 1.42, 4.73], [2.12, 4.25, 5.73], [0.0, 2.35, 6.65], [2.12, 0.46, 7.56], [2.12, 3.29, 8.55], [0.0, 1.39, 9.53], [0.0, 4.23, 10.48], [2.14, 2.33, 11.36], [0.66, 2.44, 13.98], [2.12, 4.25, 16.04], [2.1, 1.43, 17.02], [-0.0, 3.32, 17.98], [-0.01, 0.48, 18.96], [2.11, 2.38, 19.89], [-0.0, 4.27, 20.81], [-0.0, 1.43, 21.8], [2.11, 3.33, 22.74], [2.12, 0.47, 23.72], [4.23, 0.47, 2.81], [4.23, 3.32, 3.79], [6.35, 1.42, 4.74], [6.35, 4.25, 5.73], [4.24, 2.35, 6.64], [6.35, 0.46, 7.56], [6.36, 3.29, 8.55], [4.24, 1.39, 9.49], [4.24, 4.24, 10.47], [6.35, 2.32, 11.41], [4.21, 0.49, 12.32], [6.35, 0.63, 14.23], [4.23, 2.38, 15.15], [6.35, 4.27, 16.05], [6.32, 1.43, 17.06], [4.22, 3.32, 17.99], [4.22, 0.48, 18.98], [6.34, 2.38, 19.9], [4.23, 4.27, 20.8], [4.23, 1.43, 21.79], [6.35, 3.33, 22.74], [6.35, 0.48, 23.72], [2.12, 5.2, 2.81], [2.12, 8.05, 3.79], [4.23, 6.15, 4.73], [4.24, 8.98, 5.72], [2.12, 7.08, 6.64], [4.23, 5.18, 7.55], [4.23, 8.02, 8.54], [2.12, 6.12, 9.48], [2.11, 8.98, 10.49], [4.23, 7.07, 11.38], [2.12, 5.26, 12.28], [4.23, 5.31, 14.25], [2.12, 7.12, 15.14], [4.22, 9.01, 16.05], [4.23, 6.16, 17.05], [2.11, 8.06, 17.99], [2.11, 5.2, 18.97], [4.23, 7.11, 19.89], [2.11, 9.0, 20.8], [2.11, 6.17, 21.79], [4.23, 8.06, 22.74], [4.23, 5.21, 23.72], [6.35, 5.2, 2.81], [6.35, 8.05, 3.79], [8.47, 6.15, 4.74], [8.47, 8.98, 5.72], [6.35, 7.08, 6.64], [8.47, 5.18, 7.56], [8.46, 8.01, 8.54], [6.35, 6.11, 9.48], [6.35, 8.96, 10.45], [8.46, 7.07, 11.39], [6.35, 5.25, 12.29], [8.46, 5.35, 14.25], [6.34, 7.13, 15.15], [8.47, 9.07, 16.02], [8.46, 6.15, 17.03], [6.34, 8.05, 18.0], [6.34, 5.21, 18.97], [8.46, 7.1, 19.89], [6.34, 9.0, 20.81], [6.35, 6.17, 21.79], [8.46, 8.06, 22.73], [8.46, 5.2, 23.72], [0.0, 0.39, 12.26]]}, "run_times": ["search for forms and paths on the learned potential PET-MAD (207 atoms): 8,467 s on 16 vCPUs (Intel Xeon).", "r²SCAN relaxations of forms, paths and saddles in the DFT code, 63 runs (207 atoms): 142 to 9,698 s each on 16 vCPUs (AMD EPYC, AMD EPYC 9755, Intel Xeon, Intel Xeon 6975P-C, Intel Xeon Platinum 8259CL).", "search for forms and paths on the learned potential PET-MAD, 12 runs (127 to 207 atoms): 2 to 1,489 s each on 8 vCPUs (AMD EPYC, Intel Xeon).", "r²SCAN single point, with a search for lower electronic states, in the DFT code, 14 runs (207 to 208 atoms): 59 to 101 s each on one H100.", "PBEsol stresses of the perfect crystal, for its lattice, in the DFT code (2 atoms): 5 s on 16 vCPUs (AMD EPYC).", "PBEsol single point, with a search for lower electronic states, in the DFT code, 5 runs (207 to 208 atoms): 32 to 61 s each on one H100.", "RPBE stresses of the perfect crystal, for its lattice, in the DFT code (2 atoms): 5 s on 16 vCPUs (AMD EPYC).", "RPBE single point, with a search for lower electronic states, in the DFT code, 5 runs (207 to 208 atoms): 35 to 49 s each on one H100.", "r²SCAN relaxations of forms, paths and saddles in the DFT code, 5 runs (127 atoms): 209 to 949 s each on 8 vCPUs (AMD EPYC).", "r²SCAN single point, with a search for lower electronic states, in the DFT code, 6 runs (127 atoms): 27 to 42 s each on one H200.", "PBEsol single point, with a search for lower electronic states, in the DFT code, 3 runs (127 atoms): 20 to 25 s each on one H200.", "RPBE single point, with a search for lower electronic states, in the DFT code, 3 runs (127 atoms): 20 to 25 s each on one H200.", "r²SCAN single point, with a search for lower electronic states, in the DFT code (128 atoms): 276 s on 16 vCPUs (AMD EPYC).", "PBEsol single point, with a search for lower electronic states, in the DFT code (128 atoms): 163 s on 16 vCPUs (AMD EPYC).", "RPBE single point, with a search for lower electronic states, in the DFT code (128 atoms): 169 s on 16 vCPUs (AMD EPYC)."]}